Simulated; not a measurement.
{"material": "P2₁/c SrNb₂O₆(010) on Cc Cu₂SiSe₃(010)", "family": "junctions of semiconductors and insulators", "design": {"substrate": "Cu2SiSe3", "film": "SrNb2O6", "fit": 1}, "method": "One abrupt interface between two stoichiometric slabs in vacuum, at 0 K, with the film strained to the substrate. Indices are on the axes of each space group's standard setting. Each crystal was relaxed beforehand in r²SCAN+rVV10 in VASP. The learned potential PET-MAD ranked its faces and endings, and with D3 chose the arrangement, and but for magnetic metals and some other magnets set the film's thinning and inner displacements and each slab's far face, which DFT holds as they are. r²SCAN+rVV10 in our DFT code (PAW, 480 eV, dipole correction) relaxed up to 6 Å on each side of the interface, and the same atoms of each slab alone, for up to three pairs of endings. The values are those of the pair with the highest work of separation less the cost of its two cuts, which is the potential's less what the bare slabs gain in DFT. Band edges are those of the unstrained bulk crystals in HSE06, plus any spin–orbit shift from r²SCAN in VASP, lined up by the atoms' potentials in each slab's middle, and followed to the interface along any field there.", "check_against_measurements": {"summary": "The valence offsets were compared with published measurements on 103 pairs, whatever face was measured, and the conduction offsets on 40, many of them derived from measured gaps. They were 0.91 and 0.93 eV off (root mean square). Half of the valence offsets were within 0.38 eV, but 19 missed by over 1 eV, and the worst by 3.9 eV. Sorted afterwards, those with a face that is said to be made neutral by a partly filled plane, or with a warning of a field, did no better than predicting no change, and those with a gap of over 6 eV were about 1.2 eV off. The work and the dipole are unchecked. About a fifth of the library was added after this comparison: most of its magnets, ordered alloys and semimetals, every crystal of over 24 atoms, and those with Pr, Nd or a noble gas.", "properties": {"valence offset": {"bar": "missed, with a mean error in a change of 0.92 eV, against a bar of 0.35 and 1.76 for predicting no change", "least_change_taken_as_resolved": "0.95 eV"}, "conduction offset": {"bar": "missed, with a mean error in a change of 0.70 eV, against a bar of 0.35 and 1.42 for predicting no change", "least_change_taken_as_resolved": "0.95 eV"}}}, "known_limit": "Our DFT code often warns that a k-mesh, which is shifted off Γ, lacks the crystal's symmetry. For 107 bulk crystals with that warning, the HSE06 gaps were within 0.1 eV of VASP's. Its effect on the slabs is untested.", "warnings": ["Only those faces of SrNb₂O₆ that have small cells were tried, so it may have one of lower energy.", "Nothing tests how far the two crystals would react in time, or whether this interface could be grown. Other faces, endings or oxygen contents can give very different values."], "caution": "Some of these results are doubtful; see the notes after them.", "substrate": {"formula": "Cu2SiSe3", "space_group": "Cc", "lattice_lengths_A": [6.653, 11.686, 6.659], "face": "(010)", "cells_in_the_ending": 1, "outer_planes_before_relaxing": "CuSiSe₂, Cu₂Se₂ at 2.0 Å", "on_the_relaxed_bare_face": "each element's outermost atom lies at a depth of 0.0 Å for Se, 1.0 Å for Si and 1.0 Å for Cu", "hse06_gap_eV": 1.41, "r2scan_rvv10_gap_without_spin_orbit_coupling_eV": 0.71, "spin_orbit_coupling_included": true, "bare_ionisation_energy_eV": 5.57, "bare_electron_affinity_eV": 4.16}, "film": {"formula": "SrNb2O6", "space_group": "P2_1/c", "lattice_lengths_A": [7.688, 5.586, 11.003], "face": "(010)", "cells_in_the_ending": 1, "outer_planes_before_relaxing": "O₂, O₃ at 0.4 Å, SrNb₂O at 1.0 Å, SrNb₂O at 1.4 Å", "on_the_relaxed_bare_face": "each element's outermost atom lies at a depth of 0.0 Å for O, 1.0 Å for Nb and 1.1 Å for Sr", "note": "The lattice lengths are the unstrained crystal's, and the bare levels the strained film's.", "hse06_gap_eV": 4.51, "r2scan_rvv10_gap_without_spin_orbit_coupling_eV": 3.51, "spin_orbit_coupling_included": true, "bare_ionisation_energy_eV": 7.63, "bare_electron_affinity_eV": 3.12}, "fit": "1 cell of SrNb₂O₆(010) on 2 of Cu₂SiSe₃(010), with [100] along [101], in 84.1 Å² and 222 atoms; the film is strained by +1.2% and −1.9% in the plane and +0.5% along its normal", "values": {"valence_offset_eV": -3.04, "conduction_offset_eV": 0.06, "work_of_separation_J_per_m2": 0.69, "shortest_distance_across_A": 1.67, "interface_dipole_eV": -0.97, "alignment": "between types I and II, as the two conduction edges are nearly level"}, "standard_errors": {}, "definitions": {"valence_offset_eV": "The film's valence edge less the substrate's.", "conduction_offset_eV": "The film's conduction edge less the substrate's.", "work_of_separation_J_per_m2": "The energy to part the interface into two relaxed slabs, with the film still strained.", "shortest_distance_across_A": "The shortest distance between an atom of the substrate and one of the film.", "interface_dipole_eV": "How far joining raises the film's levels against the substrate's, from where a common vacuum level puts them."}, "search": ["the learned potential PET-MAD, with D3's dispersion, relaxed 32 placings, and has a work of separation of 0.76 J/m² for this one", "Cu₂SiSe₃ ends, before relaxing and in one cell of its face, in CuSiSe₂, Cu₂Se₂ at 2.0 Å", "SrNb₂O₆ ends, before relaxing and in one cell of its face, in O₂, O₃ at 0.4 Å, SrNb₂O at 1.0 Å, SrNb₂O at 1.4 Å"], "other_endings": [], "bonding": "shortest distance across 1.67 Å (O–Si, the film's atom first); contacts within 1.17 times their covalent radii and 0.7 Å of both atoms' shortest: O–Si 1.2 per nm² at 1.67 Å, O–Cu 1.2 per nm² at 2.07 Å, Nb–Se 2.4 per nm² at 3.02–3.09 Å, Sr–Se 1.2 per nm² at 3.38 Å", "structure": {"cell_A": [[-4.545, 6.317, 0.0], [-8.761, -6.317, 0.0], [0.0, 0.0, 56.0]], "symbols": "Se Se Si Cu Se Cu Cu Se Cu Si Se Se Se Se Si Cu Se Cu Cu Se Cu Si Se Se Se Se Si Cu Se Cu Cu Se Cu Si Se Se Se Se Si Cu Se Cu Cu Se Cu Si Se Se Se Se Si Cu Se Cu Cu Se Cu Si Se Se Se Se Si Cu Se Cu Cu Se Cu Si Se Se Se Se Si Cu Se Cu Cu Se Cu Si Se Se Se Se Si Cu Se Cu Cu Se Cu Si Se Se O O O O O Sr Nb O Nb Nb O Nb Sr O O O O O O O O O O Sr Nb O Nb Nb O Nb Sr O O O O O O O O O O Sr Nb O Nb Nb O Nb Sr O O O O O O O O O O Sr Nb O Nb Nb O Nb Sr O O O O O O O O O O Sr Nb O Nb Nb O Nb Sr O O O O O O O O O O Sr Nb O Nb Nb O Nb Sr O O O O O O O O O O Sr Nb O Nb Nb O Nb Sr O O O O O", "substrate_atoms": 96, "positions_from_the_learned_potential_A": [[-10.94, -0.91, 6.68], [-8.69, -3.88, 6.84], [-10.57, -2.92, 7.54], [-12.74, 0.26, 7.69], [-3.25, 2.3, 8.84], [-10.05, -0.16, 8.78], [-5.55, 3.07, 8.93], [-7.69, -0.82, 9.05], [-2.29, 3.16, 10.84], [-4.44, 6.16, 10.87], [-11.03, -0.76, 10.9], [-8.75, -4.07, 10.95], [-7.71, -0.91, 12.8], [-3.3, 2.39, 12.87], [-5.47, 3.01, 12.87], [-9.98, -0.0, 12.89], [-8.72, -3.96, 14.7], [-13.25, -0.02, 14.74], [-10.98, -3.18, 14.85], [-10.99, -0.8, 14.89], [-5.6, 3.16, 16.7], [-9.85, -0.15, 16.73], [-7.68, -0.77, 16.73], [-3.33, 2.25, 16.8], [-11.03, -0.91, 18.64], [-8.74, -3.93, 18.71], [-10.91, -3.31, 18.71], [-4.54, 6.31, 18.73], [-3.29, 2.36, 20.55], [-9.92, -0.02, 20.58], [-5.54, 3.14, 20.7], [-7.67, -0.8, 20.73], [-2.27, 3.16, 22.55], [-13.18, -0.15, 22.57], [-11.01, -0.77, 22.57], [-8.76, -4.07, 22.64], [-7.62, -0.88, 24.52], [-3.36, 2.32, 24.5], [-5.52, 2.98, 24.61], [-9.91, -0.01, 24.53], [-8.71, -3.85, 26.32], [-13.18, 0.08, 26.28], [-2.25, 3.08, 26.44], [-10.96, -0.76, 26.53], [-5.05, 2.83, 28.18], [-9.65, 0.73, 27.58], [-7.99, -0.35, 28.69], [-2.8, 1.95, 28.42], [-4.29, -0.91, 6.68], [-6.58, 2.44, 6.84], [-8.46, 3.4, 7.54], [-6.09, 0.26, 7.69], [-9.91, 2.3, 8.84], [-3.4, -0.16, 8.78], [-7.66, -3.24, 8.93], [-5.58, 5.5, 9.05], [-4.4, -3.16, 10.84], [-6.55, -0.16, 10.87], [-4.37, -0.76, 10.9], [-6.65, 2.24, 10.95], [-5.6, 5.4, 12.8], [-9.96, 2.39, 12.87], [-7.58, -3.31, 12.87], [-3.33, -0.0, 12.89], [-6.61, 2.36, 14.7], [-6.6, -0.02, 14.74], [-8.87, 3.14, 14.85], [-4.34, -0.8, 14.89], [-7.71, -3.16, 16.7], [-3.2, -0.15, 16.73], [-5.58, 5.54, 16.73], [-9.98, 2.25, 16.8], [-4.38, -0.91, 18.64], [-6.63, 2.39, 18.71], [-8.8, 3.01, 18.71], [-6.65, -0.0, 18.73], [-9.94, 2.36, 20.55], [-3.27, -0.02, 20.58], [-7.65, -3.18, 20.7], [-5.56, 5.52, 20.73], [-8.93, 3.16, 22.55], [-6.53, -0.15, 22.57], [-4.36, -0.77, 22.57], [-6.65, 2.25, 22.64], [-5.64, 5.4, 24.45], [-9.95, 2.4, 24.54], [-7.56, -3.26, 24.51], [-3.46, -0.09, 24.71], [-6.61, 2.21, 26.45], [-6.43, -0.18, 26.83], [-9.04, 2.83, 26.79], [-4.24, -1.06, 26.75], [-7.44, -2.46, 27.78], [-2.78, -0.34, 28.42], [-5.23, 5.24, 28.15], [-5.95, -3.88, 28.91], [-3.69, -1.23, 49.3], [-5.85, 1.78, 49.32], [-5.44, 4.56, 48.93], [-6.24, -3.0, 48.85], [-8.32, -0.09, 48.84], [-11.54, 0.19, 48.09], [-2.17, -0.47, 48.32], [-8.13, 2.64, 47.94], [-4.5, 2.79, 48.31], [-7.1, 0.99, 48.09], [-3.18, 1.4, 48.45], [-4.84, -2.17, 48.09], [-8.47, -2.4, 47.82], [-3.17, 4.1, 47.56], [-0.65, 0.59, 47.55], [-5.78, -0.48, 47.56], [-5.39, 2.4, 46.79], [-2.86, -1.1, 46.78], [-7.4, -4.32, 46.58], [-9.95, -0.76, 46.58], [-10.06, -3.52, 46.11], [-5.1, -2.64, 46.06], [-7.61, 0.86, 46.06], [-4.45, 0.45, 45.53], [-9.2, -5.11, 45.61], [-7.7, -1.86, 45.47], [-11.42, -2.05, 45.58], [-8.74, -0.34, 45.15], [-12.54, -0.54, 45.41], [-6.44, -3.55, 45.11], [-7.21, 3.26, 45.2], [-3.65, 2.99, 44.6], [-1.83, 0.48, 44.58], [-10.03, 1.25, 44.58], [-10.24, -1.54, 44.14], [-8.19, -4.35, 44.14], [-3.82, -1.14, 43.77], [-5.79, 1.6, 43.76], [-5.71, 4.37, 43.32], [-6.22, -2.68, 43.32], [-8.04, -0.17, 43.28], [-11.55, 0.17, 42.73], [-2.06, -0.44, 42.76], [-8.14, 2.62, 42.72], [-4.36, 2.78, 42.71], [-7.05, 1.17, 42.36], [-3.27, 1.33, 42.35], [-4.8, -1.93, 42.31], [-8.63, -2.53, 42.34], [-3.38, 4.12, 41.79], [-0.65, 0.31, 41.75], [-5.71, -0.42, 41.75], [-5.63, 2.35, 41.31], [-3.05, -1.23, 41.31], [-7.44, -4.38, 40.96], [-10.01, -0.81, 40.95], [-10.09, -3.58, 40.52], [-5.03, -2.84, 40.51], [-7.76, 0.96, 40.47], [-4.25, 0.62, 39.92], [-9.18, -5.08, 39.95], [-7.65, -1.83, 39.92], [-11.44, -1.98, 39.9], [-8.74, -0.38, 39.55], [-12.52, -0.53, 39.54], [-6.44, -3.6, 39.5], [-7.17, 3.32, 39.53], [-3.66, 2.99, 38.98], [-1.83, 0.47, 38.95], [-10.09, 1.21, 38.94], [-10.17, -1.56, 38.51], [-8.2, -4.3, 38.5], [-3.82, -1.14, 38.15], [-5.79, 1.6, 38.15], [-5.71, 4.37, 37.71], [-6.22, -2.68, 37.7], [-8.04, -0.17, 37.66], [-11.55, 0.17, 37.11], [-2.06, -0.44, 37.15], [-8.14, 2.62, 37.1], [-4.36, 2.78, 37.1], [-7.05, 1.17, 36.74], [-3.27, 1.33, 36.74], [-4.8, -1.93, 36.7], [-8.63, -2.53, 36.72], [-3.38, 4.12, 36.17], [-0.65, 0.31, 36.14], [-5.71, -0.42, 36.13], [-5.63, 2.35, 35.7], [-3.05, -1.23, 35.69], [-7.45, -4.37, 35.35], [-9.98, -0.82, 35.31], [-10.15, -3.6, 34.86], [-5.02, -2.83, 34.87], [-7.75, 0.95, 34.84], [-4.23, 0.66, 34.31], [-9.15, -5.08, 34.38], [-7.6, -1.83, 34.27], [-11.45, -1.97, 34.3], [-8.71, -0.4, 33.89], [-12.48, -0.48, 33.9], [-6.44, -3.58, 33.88], [-7.1, 3.35, 33.95], [-3.82, 3.09, 33.43], [-1.8, 0.3, 33.46], [-10.11, 1.19, 33.37], [-10.17, -1.62, 32.87], [-8.22, -4.27, 32.89], [-3.86, -1.22, 32.5], [-5.89, 1.55, 32.56], [-5.77, 4.35, 31.93], [-6.13, -2.82, 32.04], [-8.12, -0.07, 32.02], [-11.53, 0.17, 31.58], [-1.99, -0.26, 31.58], [-8.12, 2.59, 31.05], [-4.35, 2.92, 31.44], [-6.91, 1.1, 31.1], [-3.12, 1.45, 31.49], [-4.76, -2.0, 31.11], [-9.71, -3.27, 31.05], [-3.18, 4.15, 30.79], [-0.57, 0.59, 30.86], [-5.8, -0.57, 30.52], [-5.55, 2.23, 30.08], [-3.15, -0.92, 29.93]], "relaxed_positions_A": [[-10.94, -0.91, 6.68], [-8.69, -3.88, 6.84], [-10.57, -2.92, 7.54], [-12.74, 0.26, 7.69], [-3.25, 2.3, 8.84], [-10.05, -0.16, 8.78], [-5.55, 3.07, 8.93], [-7.69, -0.82, 9.05], [-2.29, 3.16, 10.84], [-4.44, 6.16, 10.87], [-11.03, -0.76, 10.9], [-8.75, -4.07, 10.95], [-7.71, -0.91, 12.8], [-3.3, 2.39, 12.87], [-5.47, 3.01, 12.87], [-9.98, -0.0, 12.89], [-8.72, -3.96, 14.7], [-13.25, -0.02, 14.74], [-10.98, -3.18, 14.85], [-10.99, -0.8, 14.89], [-5.6, 3.16, 16.7], [-9.85, -0.15, 16.73], [-7.68, -0.77, 16.73], [-3.33, 2.25, 16.8], [-11.03, -0.91, 18.64], [-8.74, -3.93, 18.71], [-10.91, -3.31, 18.71], [-4.54, 6.31, 18.73], [-3.29, 2.36, 20.55], [-9.92, -0.02, 20.58], [-5.54, 3.14, 20.7], [-7.67, -0.8, 20.73], [-2.27, 3.16, 22.55], [-13.18, -0.15, 22.57], [-11.01, -0.77, 22.57], [-8.76, -4.07, 22.64], [-7.62, -0.9, 24.53], [-3.37, 2.32, 24.52], [-5.53, 2.99, 24.6], [-9.87, -0.01, 24.51], [-8.74, -3.84, 26.32], [-13.14, 0.11, 26.29], [-2.29, 3.1, 26.46], [-10.94, -0.76, 26.5], [-5.06, 2.86, 28.19], [-9.64, 0.73, 27.56], [-7.97, -0.34, 28.67], [-2.82, 1.96, 28.44], [-4.29, -0.91, 6.68], [-6.58, 2.44, 6.84], [-8.46, 3.4, 7.54], [-6.09, 0.26, 7.69], [-9.91, 2.3, 8.84], [-3.4, -0.16, 8.78], [-7.66, -3.24, 8.93], [-5.58, 5.5, 9.05], [-4.4, -3.16, 10.84], [-6.55, -0.16, 10.87], [-4.37, -0.76, 10.9], [-6.65, 2.24, 10.95], [-5.6, 5.4, 12.8], [-9.96, 2.39, 12.87], [-7.58, -3.31, 12.87], [-3.33, -0.0, 12.89], [-6.61, 2.36, 14.7], [-6.6, -0.02, 14.74], [-8.87, 3.14, 14.85], [-4.34, -0.8, 14.89], [-7.71, -3.16, 16.7], [-3.2, -0.15, 16.73], [-5.58, 5.54, 16.73], [-9.98, 2.25, 16.8], [-4.38, -0.91, 18.64], [-6.63, 2.39, 18.71], [-8.8, 3.01, 18.71], [-6.65, -0.0, 18.73], [-9.94, 2.36, 20.55], [-3.27, -0.02, 20.58], [-7.65, -3.18, 20.7], [-5.56, 5.52, 20.73], [-8.93, 3.16, 22.55], [-6.53, -0.15, 22.57], [-4.36, -0.77, 22.57], [-6.65, 2.25, 22.64], [-5.62, 5.41, 24.47], [-9.93, 2.4, 24.55], [-7.55, -3.29, 24.51], [-3.41, -0.09, 24.7], [-6.6, 2.19, 26.47], [-6.46, -0.23, 26.71], [-8.98, 2.86, 26.81], [-4.22, -1.04, 26.75], [-7.46, -2.45, 27.76], [-2.75, -0.33, 28.43], [-5.19, 5.26, 28.17], [-5.86, -3.79, 28.85], [-3.69, -1.22, 49.32], [-5.85, 1.79, 49.33], [-5.44, 4.57, 48.95], [-6.24, -2.99, 48.87], [-8.32, -0.08, 48.86], [-11.55, 0.2, 48.1], [-2.17, -0.45, 48.33], [-8.13, 2.65, 47.95], [-4.5, 2.8, 48.32], [-7.1, 1.0, 48.1], [-3.18, 1.41, 48.46], [-4.85, -2.16, 48.1], [-8.47, -2.39, 47.83], [-3.17, 4.11, 47.57], [-0.65, 0.6, 47.57], [-5.79, -0.47, 47.57], [-5.39, 2.41, 46.8], [-2.87, -1.09, 46.8], [-7.4, -4.31, 46.6], [-9.96, -0.75, 46.59], [-10.06, -3.51, 46.12], [-5.11, -2.63, 46.08], [-7.61, 0.87, 46.07], [-4.46, 0.46, 45.54], [-9.2, -5.1, 45.63], [-7.7, -1.85, 45.48], [-11.42, -2.04, 45.6], [-8.74, -0.33, 45.16], [-12.54, -0.53, 45.42], [-6.45, -3.54, 45.13], [-7.21, 3.28, 45.22], [-3.65, 3.0, 44.61], [-1.83, 0.49, 44.59], [-10.03, 1.26, 44.6], [-10.24, -1.52, 44.15], [-8.19, -4.34, 44.15], [-3.82, -1.13, 43.78], [-5.79, 1.61, 43.77], [-5.71, 4.38, 43.34], [-6.22, -2.67, 43.33], [-8.04, -0.16, 43.29], [-11.55, 0.18, 42.74], [-2.06, -0.43, 42.77], [-8.14, 2.63, 42.73], [-4.36, 2.79, 42.73], [-7.05, 1.18, 42.37], [-3.27, 1.34, 42.36], [-4.8, -1.92, 42.32], [-8.63, -2.52, 42.35], [-3.38, 4.13, 41.8], [-0.65, 0.33, 41.77], [-5.71, -0.41, 41.76], [-5.63, 2.36, 41.33], [-3.05, -1.21, 41.32], [-7.44, -4.37, 40.97], [-10.01, -0.8, 40.96], [-10.1, -3.57, 40.53], [-5.04, -2.83, 40.52], [-7.76, 0.97, 40.49], [-4.25, 0.63, 39.94], [-9.18, -5.07, 39.97], [-7.65, -1.82, 39.93], [-11.44, -1.97, 39.92], [-8.74, -0.37, 39.56], [-12.52, -0.52, 39.55], [-6.44, -3.59, 39.51], [-7.17, 3.33, 39.55], [-3.66, 3.0, 39.0], [-1.83, 0.48, 38.96], [-10.09, 1.22, 38.95], [-10.17, -1.55, 38.52], [-8.2, -4.29, 38.51], [-3.82, -1.13, 38.16], [-5.79, 1.61, 38.16], [-5.71, 4.38, 37.72], [-6.22, -2.67, 37.72], [-8.04, -0.16, 37.68], [-11.55, 0.18, 37.13], [-2.06, -0.43, 37.16], [-8.14, 2.63, 37.12], [-4.36, 2.79, 37.11], [-7.05, 1.18, 36.76], [-3.27, 1.34, 36.75], [-4.8, -1.92, 36.71], [-8.63, -2.52, 36.74], [-3.38, 4.13, 36.19], [-0.65, 0.33, 36.15], [-5.71, -0.41, 36.15], [-5.63, 2.36, 35.71], [-3.05, -1.21, 35.7], [-7.45, -4.36, 35.36], [-9.99, -0.82, 35.32], [-10.15, -3.6, 34.87], [-5.03, -2.82, 34.89], [-7.76, 0.96, 34.87], [-4.24, 0.67, 34.3], [-9.15, -5.07, 34.38], [-7.59, -1.81, 34.3], [-11.44, -1.96, 34.31], [-8.71, -0.39, 33.9], [-12.48, -0.46, 33.92], [-6.45, -3.57, 33.89], [-7.12, 3.35, 33.94], [-3.81, 3.1, 33.46], [-1.8, 0.3, 33.49], [-10.1, 1.21, 33.38], [-10.16, -1.59, 32.89], [-8.22, -4.26, 32.9], [-3.86, -1.22, 32.5], [-5.89, 1.57, 32.57], [-5.77, 4.37, 31.97], [-6.13, -2.79, 32.05], [-8.11, -0.05, 32.05], [-11.52, 0.18, 31.56], [-2.0, -0.26, 31.6], [-8.13, 2.6, 31.08], [-4.36, 2.93, 31.46], [-6.91, 1.12, 31.09], [-3.15, 1.44, 31.54], [-4.76, -1.99, 31.09], [-9.71, -3.26, 31.03], [-3.18, 4.15, 30.84], [-0.59, 0.61, 30.91], [-5.8, -0.54, 30.53], [-5.56, 2.26, 30.1], [-3.14, -0.92, 29.94]], "largest_force_eV_per_A": 0.01}, "notes_on_the_results": {"warnings": ["The joined cell has rearranged, moving an atom of Si in Cu₂SiSe₃ by 1.2 Å and an atom of Sr in SrNb₂O₆ by 1.3 Å, and another search could end elsewhere.", "Alone, the slab of SrNb₂O₆ has rearranged, moving an atom of Sr by 1.4 Å, much as in the joined cell. Its bare levels are that slab's, and the work is measured against it."]}, "run_times": ["structure search with the learned potential PET-MAD and D3 (222 atoms): 1,065 s on 16 vCPUs (AMD EPYC).", "r²SCAN+rVV10 potentials and edges of a bulk crystal in our DFT code, 2 runs (12 to 36 atoms): 14 to 17 s each on 16 vCPUs (AMD EPYC).", "HSE06 band edges of a bulk crystal in our DFT code (12 atoms): 31 s on 16 vCPUs (AMD EPYC).", "HSE06 band edges of a bulk crystal in our DFT code (36 atoms): 12 s on 60 vCPUs (AMD EPYC).", "r²SCAN+rVV10 relaxation of a slab in our DFT code, 3 runs (96 to 222 atoms): 106 to 1,850 s each on 16 vCPUs (AMD EPYC).", "r²SCAN+rVV10 single point of a slab in our DFT code, 3 runs (96 to 222 atoms): 87 to 700 s each on 16 vCPUs (AMD EPYC, Intel Xeon)."]}